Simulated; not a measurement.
{"material": "Fm-3m Co(111) on P-3c1 Mg₄Nb₂O₉(0001)", "family": "metals on semiconductors and insulators", "design": {"substrate": "Mg4Nb2O9", "film": "Co Fm-3m", "fit": 1}, "method": "One abrupt interface between two stoichiometric slabs in vacuum, at 0 K, with the film strained to the substrate. Indices are on the axes of each space group's standard setting. Each crystal was relaxed beforehand in r²SCAN+rVV10 in VASP. The learned potential PET-MAD ranked its faces and endings, and with D3 chose the arrangement, and but for magnetic metals and some other magnets set the film's thinning and inner displacements and each slab's far face, which DFT holds as they are. r²SCAN+rVV10 in our DFT code (PAW, 480 eV, dipole correction) relaxed up to 6 Å on each side of the interface, and the same atoms of each slab alone, for up to three pairs of endings. The values are those of the pair with the highest work of separation less the cost of its two cuts, which is the potential's less what the bare slabs gain in DFT. Band edges are those of the unstrained bulk crystals in HSE06, plus any spin–orbit shift from r²SCAN in VASP, lined up by the atoms' potentials in each slab's middle, and followed to the interface along any field there.", "check_against_measurements": {"summary": "The barriers were compared with published measurements on 249 pairs, whatever face was measured and with a pair's two barriers related by its measured gap, and were 0.45 eV off for electrons and 0.53 for holes (root mean square), with the largest misses on wide gaps. Their differences between two substrates under one metal beat predicting none, though for electrons only narrowly without the gaps of over 5 eV, but those between two metals on one substrate didn't: they were 0.44 eV off against 0.38, though 70% of those measured at 0.2 eV or more had the right sign. The works were compared with those of 62 pairs, mostly from liquid drops on ceramics or glass and then raised by 28% (the median by which the solid metals' calculated surface energies exceed their liquids' measured surface tensions), and were 0.76 J/m² too high on average, most of all on nitrides, SiC and diamond, and their differences were worse than predicting none (1.04 against 0.54 J/m²). The dipole is unchecked. Where two metals' barriers were calculated to differ by 0.65 eV or more, the measured difference was typically a third of that, so a ranking of metals is the calculation's, and may not hold in real contacts. The 25 electron barriers that were calculated at 0.6 eV or less, with 1.5 eV or more for holes, were 0.5 eV too low on average. About a fifth of the library was added after this comparison: most of its magnets, ordered alloys and semimetals, every crystal of over 24 atoms, and those with Pr, Nd or a noble gas. Eleven electron barriers with those metals, seven of them Cr's, were then 0.77 eV off, or 0.43 without Cr on BN, which was 2.2 eV too low. Three more were stopped unfinished.", "properties": {"electron barrier": {"bar": "missed, with an error in a change of substrate of 0.63 eV, against a bar of 0.40 and 1.31 for predicting no change", "least_change_taken_as_resolved": "0.65 eV"}, "hole barrier": {"bar": "missed, with an error in a change of substrate of 0.80 eV, against a bar of 0.40 and 1.71 for predicting no change", "least_change_taken_as_resolved": "0.8 eV"}}, "failed": {"a barrier's change between two metals on one substrate": "an error of 0.44 eV, against a bar of 0.40 and 0.38 for predicting no change", "work of separation": "an error in a change of 1.04 J/m², against a bar of 0.45 and 0.54 for predicting no change"}}, "known_limit": "Against measurements of liquid metals on crystals with a gap, this method's works of separation did worse than predicting no change. They are those of ideal, clean faces, and can be many times the measured ones, above all on diamond, SiC and nitrides.", "warnings": ["Only those faces of Mg₄Nb₂O₉ that have small cells were tried, so it may have one of lower energy.", "Nothing tests how far the two crystals would react in time, or whether this interface could be grown. Other faces, endings or oxygen contents can give very different values."], "substrate": {"formula": "Mg4Nb2O9", "space_group": "P-3c1", "lattice_lengths_A": [5.138, 5.138, 13.939], "face": "(0001)", "cells_in_the_ending": 1, "outer_planes_before_relaxing": "Mg, O₃ at 0.9 Å, Nb at 1.7 Å, Mg at 2.4 Å", "on_the_relaxed_bare_face": "each element's outermost atom lies at a depth of 0.0 Å for Mg, 0.3 Å for O and 1.1 Å for Nb", "hse06_gap_eV": 5.25, "r2scan_rvv10_gap_without_spin_orbit_coupling_eV": 4.14, "spin_orbit_coupling_included": true, "bare_ionisation_energy_eV": 6.45, "bare_electron_affinity_eV": 1.21}, "film": {"formula": "Co", "space_group": "Fm-3m", "lattice_lengths_A": [3.502, 3.502, 3.502], "face": "(111)", "cells_in_the_ending": 1, "outer_planes_before_relaxing": "Co, Co at 2.0 Å", "note": "The lattice lengths are the unstrained crystal's, and the bare levels the strained film's.", "bare_work_function_eV": 4.99}, "fit": "4 cells of Co(111) on 1 of Mg₄Nb₂O₉(0001), with [1-10] along [11-20], in 22.9 Å² and 69 atoms; the film is strained by +3.7% and +3.7% in the plane and −4.1% along its normal", "values": {"electron_barrier_eV": 2.35, "hole_barrier_eV": 2.9, "work_of_separation_J_per_m2": 0.8, "shortest_distance_across_A": 2.76, "interface_dipole_eV": 1.43}, "standard_errors": {}, "definitions": {"electron_barrier_eV": "The substrate's conduction edge less the Fermi level.", "hole_barrier_eV": "The Fermi level less the substrate's valence edge.", "work_of_separation_J_per_m2": "The energy to part the interface into two relaxed slabs, with the film still strained.", "shortest_distance_across_A": "The shortest distance between an atom of the substrate and one of the film.", "interface_dipole_eV": "How far joining raises the film's levels against the substrate's, from where a common vacuum level puts them."}, "search": ["the learned potential PET-MAD, with D3's dispersion, relaxed 32 placings, and has a work of separation of 0.93 J/m² for this one", "Mg₄Nb₂O₉ ends, before relaxing and in one cell of its face, in Mg, O₃ at 0.9 Å, Nb at 1.7 Å, Mg at 2.4 Å", "the potential has no spin, and was given Ni in place of Co", "in the search, ferromagnetic Co kept its bulk's structure throughout"], "other_endings": [], "bonding": "shortest distance across 2.76 Å (Co–Mg, the film's atom first); contacts within 1.17 times their covalent radii and 0.7 Å of both atoms' shortest: Co–Mg 13.1 per nm² at 2.76–2.82 Å", "structure": {"cell_A": [[5.138, 0.0, 0.0], [-2.569, 4.449, 0.0], [0.0, 0.0, 44.8]], "symbols": "Mg O O O Nb Mg O O O Mg Nb O O O Mg Mg O O O Nb Mg O O O Mg Nb O O O Mg Mg O O O Nb Mg O O O Mg Nb O O O Mg Co Co Co Co Co Co Co Co Co Co Co Co Co Co Co Co Co Co Co Co Co Co Co Co", "substrate_atoms": 45, "positions_from_the_learned_potential_A": [[-0.0, 2.96, 6.7], [4.18, 1.39, 7.05], [1.68, 0.13, 7.05], [1.84, 2.92, 7.05], [2.57, 4.45, 7.86], [2.57, 1.48, 8.43], [-1.81, 3.15, 9.37], [0.74, 1.3, 9.36], [1.06, 4.44, 9.36], [-0.0, 2.97, 10.23], [2.57, 4.45, 10.87], [1.6, 3.03, 11.68], [-0.85, 4.32, 11.68], [-0.75, 1.55, 11.68], [2.57, 1.48, 12.63], [-0.0, 2.97, 13.09], [0.97, 1.42, 14.04], [3.42, 0.13, 14.04], [3.32, 2.9, 14.04], [0.0, 0.0, 14.84], [2.57, 1.48, 15.53], [-0.75, 1.29, 16.34], [1.82, 3.16, 16.34], [1.49, 0.0, 16.34], [-0.0, 2.97, 17.16], [0.0, 0.0, 17.85], [-1.6, 3.03, 18.65], [0.85, 4.32, 18.65], [0.75, 1.55, 18.65], [2.57, 1.48, 19.6], [-0.0, 2.97, 20.06], [4.17, 1.42, 21.01], [1.72, 0.13, 21.01], [1.82, 2.9, 21.01], [2.57, 4.45, 21.82], [2.57, 1.48, 22.48], [-1.81, 3.15, 23.32], [0.74, 1.31, 23.32], [1.06, 4.44, 23.32], [-0.0, 2.97, 24.27], [0.0, 0.0, 24.82], [1.62, 3.06, 25.64], [-0.89, 4.33, 25.63], [-0.73, 1.52, 25.63], [2.57, 1.49, 26.13], [-0.01, 1.55, 38.1], [1.28, 2.3, 36.16], [-0.01, 3.04, 34.22], [-0.01, 1.55, 32.28], [1.28, 2.3, 30.34], [-0.01, 3.04, 28.4], [2.56, 1.55, 38.1], [-1.29, 2.3, 36.16], [2.56, 3.04, 34.22], [2.56, 1.55, 32.28], [-1.29, 2.3, 30.34], [2.56, 3.04, 28.4], [-1.29, 3.78, 38.1], [2.56, 0.07, 36.16], [1.28, 0.81, 34.22], [-1.29, 3.78, 32.28], [2.56, 0.07, 30.34], [1.28, 0.81, 28.4], [1.28, 3.78, 38.1], [-0.01, 0.07, 36.16], [3.85, 0.81, 34.22], [1.28, 3.78, 32.28], [-0.01, 0.07, 30.34], [3.85, 0.81, 28.4]], "relaxed_positions_A": [[-0.0, 2.96, 6.7], [4.18, 1.39, 7.05], [1.68, 0.13, 7.05], [1.84, 2.92, 7.05], [2.57, 4.45, 7.86], [2.57, 1.48, 8.43], [-1.81, 3.15, 9.37], [0.74, 1.3, 9.36], [1.06, 4.44, 9.36], [-0.0, 2.97, 10.23], [2.57, 4.45, 10.87], [1.6, 3.03, 11.68], [-0.85, 4.32, 11.68], [-0.75, 1.55, 11.68], [2.57, 1.48, 12.63], [0.0, 2.97, 13.09], [0.97, 1.42, 14.04], [3.42, 0.13, 14.04], [3.32, 2.9, 14.04], [0.0, 0.0, 14.84], [2.57, 1.48, 15.53], [-0.75, 1.29, 16.34], [1.82, 3.16, 16.34], [1.49, 0.0, 16.34], [0.0, 2.97, 17.16], [0.0, 0.0, 17.85], [-1.6, 3.03, 18.65], [0.85, 4.32, 18.65], [0.75, 1.55, 18.65], [2.57, 1.48, 19.6], [0.0, 2.97, 20.06], [4.17, 1.42, 21.01], [1.72, 0.13, 21.01], [1.82, 2.9, 21.01], [2.57, 4.45, 21.81], [2.57, 1.48, 22.47], [-1.82, 3.15, 23.32], [0.75, 1.31, 23.32], [1.06, 4.45, 23.32], [-0.0, 2.97, 24.26], [-0.0, 0.0, 24.81], [1.62, 3.07, 25.64], [-0.89, 4.32, 25.63], [-0.72, 1.52, 25.64], [2.57, 1.49, 26.09], [0.01, 1.55, 38.17], [1.29, 2.29, 36.23], [0.01, 3.03, 34.29], [-0.01, 1.55, 32.31], [1.25, 2.3, 30.29], [-0.01, 3.04, 28.36], [2.58, 1.55, 38.17], [-1.28, 2.29, 36.23], [2.58, 3.03, 34.29], [2.57, 1.55, 32.3], [-1.29, 2.31, 30.29], [2.5, 3.05, 28.43], [-1.28, 3.77, 38.17], [2.58, 0.06, 36.23], [1.29, 0.8, 34.29], [-1.28, 3.78, 32.31], [2.57, 0.06, 30.3], [1.29, 0.76, 28.45], [1.29, 3.77, 38.17], [0.01, 0.06, 36.23], [3.86, 0.8, 34.29], [1.28, 3.77, 32.31], [-0.02, 0.07, 30.32], [3.89, 0.85, 28.43]], "largest_force_eV_per_A": 0.066}, "run_times": ["structure search with the learned potential PET-MAD and D3 (69 atoms): 156 s on 16 vCPUs (AMD EPYC).", "r²SCAN+rVV10 potentials and edges of a bulk crystal in our DFT code (30 atoms): 8 s on 16 vCPUs (AMD EPYC).", "HSE06 band edges of a bulk crystal in our DFT code (30 atoms): 11 s on 60 vCPUs (AMD EPYC).", "r²SCAN+rVV10 relaxation of a slab in our DFT code, 3 runs (24 to 69 atoms): 38 to 469 s each on 16 vCPUs (AMD EPYC, Intel Xeon).", "r²SCAN+rVV10 single point of a slab in our DFT code, 3 runs (24 to 69 atoms): 55 to 487 s each on 16 vCPUs (AMD EPYC)."]}